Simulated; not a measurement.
{"formula": "Ba2AcSbO6", "space_group": "R-3", "property": "effective masses", "method": {"name": "r²SCAN without spin–orbit coupling or phonons, as the bare bands' conductivity masses, averaged over each edge's carriers at 300 K", "program": "The DFT code and BoltzTraP2 26.3.1"}, "notes": ["A carrier's mass is the harmonic mean over directions.", "The distance to the next band is the least at one k-point, among the states within 0.1 eV of the edge.", "Spin–orbit coupling on its heavy atoms can change the masses markedly.", "Coordinates of k are in the reciprocal axes of the conventional cell.", "The remaining notes are on the crystal's structure and ground state.", "The gap in r²SCAN is typically 20 to 30% too narrow, by our tests.", "With spin–orbit coupling a gap in r²SCAN is usually too narrow, so it needn't be nearer the real one than the gap without."], "caution": "Some of these results are doubtful; see the notes after them.", "values": {"electron_mass_mₑ": 0.42, "electron_masses_by_direction_mₑ": {"in the ab plane": 0.42, "along c": 0.44}, "electron_density_of_states_mass_mₑ": 0.41, "effective_density_of_conduction_states_at_300_K_per_cm3": 6.7e+18, "conduction_bottom_at": "Γ", "distance_to_the_next_conduction_band_eV": 0.96, "hole_mass_mₑ": 5.3, "hole_masses_by_direction_mₑ": {"in the ab plane": 5.2, "along c": 5.4}, "hole_density_of_states_mass_mₑ": 16, "effective_density_of_valence_states_at_300_K_per_cm3": 1.6e+21, "valence_top_at": "near k = (0.33, 0.24, 0.81)", "distance_to_the_next_valence_band_eV": 0.0}, "structure": {"cell": {"a": 6.241, "c": 14.925}, "sites": [["Ba", "6c", 0, 0, 0.2542], ["Ac", "3a", 0, 0, 0], ["Sb", "3b", 0, 0, 0.5], ["O", "18f", 0.0391, 0.4569, 0.244]], "relaxed_in": "r²SCAN", "starting_structure": "a guess, made by putting other elements into another crystal's structure, and relaxing or resizing it with learned potentials"}, "ground_state": {"method": "r²SCAN", "program": "dft", "energy_above_hull_meV_per_atom": 0, "magnetic_order": "none"}, "notes_on_the_results": {"notes": ["The remaining notes are on the crystal's structure and ground state.", "Learned potentials relaxed some other structures of this formula and put them higher, and DFT didn't calculate them, so one may still be lower."], "on_the_method": {"known_error": "We have no test on bands as narrow as its holes', whose masses depend strongly on the functional, and whose real carriers often hop as small polarons, while in our tests the electrons' masses of 12 semiconductors were 8% off HSE06's."}}, "run_times": {"this_property": ["r²SCAN single point with band energies, 3 runs (10 atoms, 4×4×4 k-mesh): from 7 s (bands at 58 k-points) to 26 s (bands at 60 k-points) on 4 vCPUs, summing to 45 s.", "r²SCAN single point with band energies, 4 runs (10 atoms, 4×4×4 k-mesh): from 8 s (bands at 271 k-points) to 18 s (bands at 303 k-points) on 16 vCPUs, summing to 52 s.", "BoltzTraP2, band interpolation and Boltzmann transport (10 atoms, 5 bands, 652 irreducible k-points): 43 s on 4 vCPUs (AMD EPYC).", "Together these used 20 vCPU-minutes."]}}